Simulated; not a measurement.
{"formula": "FrRb2TaTe4", "space_group": "I-42m", "property": "band gap", "method": {"name": "HSE06, without phonons or spin–orbit coupling, but for the values that name the coupling", "program": "dft", "known_error": "In our tests on 150 semiconductors to which it gave 1 to 4 eV, HSE06 missed the measured gap by 0.3 eV on average, and was up to about 1 eV too narrow in ionic ones."}, "notes": ["The change that spin–orbit coupling makes to the gap is from HSE06 made self-consistent with it.", "In our tests on 16 gaps under 4 eV, HSE06 with the coupling was 0.2 eV narrower than measured on average, and it can be 1 eV narrower in an ionic crystal.", "Coordinates of k are in the reciprocal axes of the conventional cell.", "The remaining notes are on the crystal's structure and ground state.", "Nearly all the compounds of Fr from which the hull is built are copies of like elements' compounds, so a missing competing phase is likelier than usual."], "structure": {"cell": {"a": 8.734, "c": 9.269}, "sites": [["Fr", "2a", 0, 0, 0], ["Rb", "4c", 0, 0.5, 0], ["Ta", "2b", 0, 0, 0.5], ["Te", "8i", 0.1736, 0.1736, 0.3368]], "relaxed_in": "r²SCAN+rVV10", "starting_structure": "a guess, made by putting other elements into another crystal's structure, with its cell estimated from like compounds, by learned potentials and a fit to DFT's volumes"}, "values": {"band_gap_eV": 2.02, "gap_type": "direct", "valence_top_at": "zone-boundary point k = (0, 0, 1)", "conduction_bottom_at": "zone-boundary point k = (0, 0, 1)", "least_direct_gap_eV": 2.02, "band_gap_with_spin_orbit_eV": 1.89, "least_direct_gap_with_spin_orbit_eV": 1.89}, "ground_state": {"method": "r²SCAN+rVV10", "program": "dft", "energy_above_hull_meV_per_atom": 28, "band_gap_eV": 1.58, "band_gap_with_spin_orbit_eV": 1.47, "magnetic_order": "none"}, "run_times": {"this_property": ["HSE06 single point with band energies (8 atoms, 3×3×3 k-mesh, bands at 4 k-points): 41 s on 16 vCPUs (Intel Xeon).", "HSE06 single point (8 atoms, 16 k-points): 9 s on 16 vCPUs (Intel Xeon).", "HSE06+SOC single point (8 atoms, 16 k-points): 82 s on 32 vCPUs (AMD EPYC).", "Together these used 57 vCPU-minutes."]}}